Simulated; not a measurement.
{"material": "Fm-3m LaP(100) on P2₁/m HfS₃(001)", "family": "junctions of semiconductors and insulators", "design": {"substrate": "HfS3", "film": "LaP", "fit": 1}, "method": "One abrupt interface between two stoichiometric slabs in vacuum, at 0 K, with the film strained to the substrate. Indices are on the axes of each space group's standard setting. Each crystal was relaxed beforehand in r²SCAN+rVV10 in VASP. The learned potential PET-MAD ranked its faces and endings, and with D3 chose the arrangement, and but for magnetic metals and some other magnets set the film's thinning and inner displacements and each slab's far face, which DFT holds as they are. r²SCAN+rVV10 in our DFT code (PAW, 480 eV, dipole correction) relaxed up to 6 Å on each side of the interface, and the same atoms of each slab alone, for up to three pairs of endings. The values are those of the pair with the highest work of separation less the cost of its two cuts, which is the potential's less what the bare slabs gain in DFT. Band edges are those of the unstrained bulk crystals in HSE06, plus any spin–orbit shift from r²SCAN in VASP, lined up by the atoms' potentials in each slab's middle, and followed to the interface along any field there.", "check_against_measurements": {"summary": "The valence offsets were compared with published measurements on 103 pairs, whatever face was measured, and the conduction offsets on 40, many of them derived from measured gaps. They were 0.91 and 0.93 eV off (root mean square). Half of the valence offsets were within 0.38 eV, but 19 missed by over 1 eV, and the worst by 3.9 eV. Sorted afterwards, those with a face that is said to be made neutral by a partly filled plane, or with a warning of a field, did no better than predicting no change, and those with a gap of over 6 eV were about 1.2 eV off. The work and the dipole are unchecked. About a fifth of the library was added after this comparison: most of its magnets, ordered alloys and semimetals, every crystal of over 24 atoms, and those with Pr, Nd or a noble gas.", "properties": {"valence offset": {"bar": "missed, with a mean error in a change of 0.92 eV, against a bar of 0.35 and 1.76 for predicting no change", "least_change_taken_as_resolved": "0.95 eV"}, "conduction offset": {"bar": "missed, with a mean error in a change of 0.70 eV, against a bar of 0.35 and 1.42 for predicting no change", "least_change_taken_as_resolved": "0.95 eV"}}}, "known_limit": "Our DFT code often warns that a k-mesh, which is shifted off Γ, lacks the crystal's symmetry. For 107 bulk crystals with that warning, the HSE06 gaps were within 0.1 eV of VASP's. Its effect on the slabs is untested.", "warnings": ["Nothing tests how far the two crystals would react in time, or whether this interface could be grown. Other faces, endings or oxygen contents can give very different values."], "caution": "Some of these results are doubtful; see the notes after them.", "substrate": {"formula": "HfS3", "space_group": "P2_1/m", "lattice_lengths_A": [5.096, 3.591, 8.996], "face": "(001)", "cells_in_the_ending": 1, "outer_planes_before_relaxing": "S₂, Hf at 1.6 Å, S at 2.5 Å", "on_the_relaxed_bare_face": "each element's outermost atom lies at a depth of 0.0 Å for S and 1.6 Å for Hf", "hse06_gap_eV": 1.94, "r2scan_rvv10_gap_without_spin_orbit_coupling_eV": 1.41, "spin_orbit_coupling_included": true, "bare_ionisation_energy_eV": 6.54, "bare_electron_affinity_eV": 4.6}, "film": {"formula": "LaP", "space_group": "Fm-3m", "lattice_lengths_A": [6.05, 6.05, 6.05], "face": "(100)", "cells_in_the_ending": 1, "outer_planes_before_relaxing": "LaP, LaP at 3.0 Å", "on_the_relaxed_bare_face": "each element's outermost atom lies at a depth of 0.0 Å for P and 0.0 Å for La", "note": "The lattice lengths are the unstrained crystal's, and the bare levels the strained film's.", "hse06_gap_eV": 0.07, "r2scan_rvv10_gap_without_spin_orbit_coupling_eV": 0.05, "spin_orbit_coupling_included": true, "bare_ionisation_energy_eV": 3.99, "bare_electron_affinity_eV": 3.91}, "fit": "6 cells of LaP(100) on 6 of HfS₃(001), with [011] along [1-20], in 109.8 Å² and 240 atoms; the film is strained by +2.9% and −2.9% in the plane and +0.3% along its normal", "values": {"valence_offset_eV": 1.26, "conduction_offset_eV": -0.6, "work_of_separation_J_per_m2": 0.53, "shortest_distance_across_A": 3.1, "interface_dipole_eV": -1.29, "alignment": "straddling (type I), with the lower conduction edge in LaP and the higher valence edge in LaP"}, "standard_errors": {}, "definitions": {"valence_offset_eV": "The film's valence edge less the substrate's.", "conduction_offset_eV": "The film's conduction edge less the substrate's.", "work_of_separation_J_per_m2": "The energy to part the interface into two relaxed slabs, with the film still strained.", "shortest_distance_across_A": "The shortest distance between an atom of the substrate and one of the film.", "interface_dipole_eV": "How far joining raises the film's levels against the substrate's, from where a common vacuum level puts them."}, "search": ["the learned potential PET-MAD, with D3's dispersion, relaxed 32 placings, and has a work of separation of 0.66 J/m² for this one", "HfS₃ ends, before relaxing and in one cell of its face, in S₂, Hf at 1.6 Å, S at 2.5 Å", "LaP ends, before relaxing and in one cell of its face, in LaP, LaP at 3.0 Å"], "other_endings": [], "bonding": "shortest distance across 3.10 Å (La–S, the film's atom first); contacts within 1.17 times their covalent radii and 0.7 Å of both atoms' shortest: La–S 10.9 per nm² at 3.10–3.57 Å", "structure": {"cell_A": [[7.182, 5.096, 0.0], [-7.182, 10.191, 0.0], [0.0, 0.0, 61.44]], "symbols": "S S Hf S S Hf S S S S Hf S S Hf S S S S Hf S S Hf S S S S Hf S S Hf S S S S Hf S S Hf S S S S Hf S S Hf S S S S Hf S S Hf S S S S Hf S S Hf S S S S Hf S S Hf S S S S Hf S S Hf S S S S Hf S S Hf S S S S Hf S S Hf S S S S Hf S S Hf S S S S Hf S S Hf S S S S Hf S S Hf S S S S Hf S S Hf S S S S Hf S S Hf S S S S Hf S S Hf S S La P La P La P La P La P La P La P La P La P La P La P La P La P La P La P La P La P La P La P La P La P La P La P La P La P La P La P La P La P La P La P La P La P La P La P La P La P La P La P La P La P La P La P La P La P La P La P La P", "substrate_atoms": 144, "positions_from_the_learned_potential_A": [[-2.69, 10.03, 6.84], [-2.7, 7.01, 6.85], [-0.9, 5.97, 8.4], [-0.9, 8.52, 9.3], [-2.69, 5.97, 10.25], [-2.69, 8.52, 11.15], [-0.9, 7.48, 12.69], [-0.9, 9.55, 12.71], [-2.69, 6.12, 15.75], [-2.69, 8.19, 15.77], [-0.9, 7.15, 17.31], [-0.9, 9.7, 18.21], [-2.69, 7.15, 19.17], [-2.69, 9.7, 20.07], [-0.9, 8.65, 21.61], [-0.9, 5.63, 21.63], [-2.69, 7.3, 24.67], [-2.69, 9.37, 24.69], [-0.9, 8.33, 26.23], [-0.86, 5.78, 27.15], [-2.69, 8.33, 28.07], [-2.69, 5.79, 28.94], [-0.87, 9.85, 30.55], [-0.9, 6.81, 30.52], [4.49, 4.94, 6.84], [-2.7, 12.11, 6.85], [-0.9, 11.07, 8.4], [-0.9, 13.62, 9.3], [-2.69, 11.07, 10.25], [4.49, 3.42, 11.15], [-0.9, 12.57, 12.69], [-0.9, 14.64, 12.71], [-2.69, 11.22, 15.75], [-2.69, 13.29, 15.77], [-0.9, 12.25, 17.31], [6.28, 4.6, 18.21], [-2.69, 12.24, 19.17], [4.49, 4.6, 20.07], [-0.9, 13.75, 21.61], [-0.9, 10.73, 21.63], [-2.69, 12.39, 24.67], [4.49, 4.28, 24.69], [-0.9, 13.42, 26.23], [-0.93, 10.87, 27.17], [4.51, 3.23, 28.06], [-2.78, 10.89, 29.01], [6.39, 4.73, 30.51], [-0.97, 11.93, 30.54], [0.9, 4.94, 6.84], [0.89, 1.92, 6.85], [-4.49, 11.07, 8.4], [2.69, 3.43, 9.3], [0.9, 0.87, 10.25], [0.9, 3.42, 11.15], [2.69, 2.38, 12.69], [2.69, 4.45, 12.71], [0.9, 1.02, 15.75], [0.9, 3.1, 15.77], [2.69, 2.05, 17.31], [2.69, 4.6, 18.21], [0.9, 2.05, 19.17], [0.9, 4.6, 20.07], [2.69, 3.56, 21.61], [-4.49, 10.73, 21.63], [0.9, 2.2, 24.67], [0.9, 4.28, 24.69], [2.69, 3.23, 26.23], [-4.49, 10.88, 27.11], [0.88, 3.24, 28.06], [0.97, 0.74, 29.0], [2.73, 4.29, 30.46], [2.74, 2.09, 30.44], [0.9, 10.03, 6.84], [0.89, 7.01, 6.85], [2.69, 5.97, 8.4], [2.69, 8.52, 9.3], [0.9, 5.97, 10.25], [0.9, 8.52, 11.15], [2.69, 7.48, 12.69], [2.69, 9.55, 12.71], [0.9, 6.12, 15.75], [0.9, 8.19, 15.77], [2.69, 7.15, 17.31], [2.69, 9.7, 18.21], [0.9, 7.15, 19.17], [0.9, 9.7, 20.07], [2.69, 8.65, 21.61], [2.69, 5.63, 21.63], [0.9, 7.3, 24.67], [0.9, 9.37, 24.69], [2.69, 8.33, 26.23], [2.7, 5.77, 27.14], [0.9, 8.33, 28.09], [0.96, 5.74, 29.03], [2.7, 9.83, 30.53], [2.67, 6.93, 30.5], [-6.28, 10.03, 6.84], [0.89, 12.11, 6.85], [2.69, 11.07, 8.4], [-4.49, 8.52, 9.3], [0.9, 11.07, 10.25], [0.9, 13.61, 11.15], [-4.49, 7.48, 12.69], [-4.49, 9.55, 12.71], [0.9, 11.22, 15.75], [0.9, 13.29, 15.77], [-4.49, 7.15, 17.31], [-4.49, 9.7, 18.21], [0.9, 12.24, 19.17], [-6.28, 9.7, 20.07], [-4.49, 8.65, 21.61], [2.69, 10.73, 21.63], [0.9, 12.39, 24.67], [-6.28, 9.37, 24.69], [-4.49, 8.33, 26.23], [2.69, 10.88, 27.12], [0.9, 13.42, 28.07], [0.91, 10.9, 28.96], [-4.53, 9.68, 30.45], [-4.49, 6.92, 30.5], [-2.69, 4.94, 6.84], [4.48, 7.01, 6.85], [6.28, 5.97, 8.4], [-0.9, 3.43, 9.3], [4.49, 5.97, 10.25], [4.49, 8.52, 11.15], [-0.9, 2.38, 12.69], [-0.9, 4.45, 12.71], [4.49, 6.12, 15.75], [4.49, 8.19, 15.77], [-0.9, 2.05, 17.31], [-0.9, 4.6, 18.21], [4.49, 7.15, 19.17], [-2.69, 4.6, 20.07], [-0.9, 3.56, 21.61], [6.28, 5.63, 21.63], [4.49, 7.3, 24.67], [-2.69, 4.28, 24.69], [-0.9, 3.23, 26.23], [6.28, 5.78, 27.19], [4.49, 8.32, 28.08], [4.43, 5.73, 29.04], [-0.9, 4.73, 30.52], [-0.92, 1.71, 30.57], [1.66, 2.33, 54.54], [-1.33, 2.76, 54.6], [-1.33, 2.76, 51.6], [1.66, 2.33, 51.63], [1.66, 2.33, 48.62], [-1.33, 2.75, 48.62], [-1.33, 2.75, 45.59], [1.66, 2.33, 45.59], [1.66, 2.33, 42.56], [-1.33, 2.75, 42.56], [-1.33, 2.75, 39.52], [1.66, 2.33, 39.52], [1.67, 2.34, 36.5], [-1.33, 2.75, 36.54], [-1.29, 2.81, 33.51], [1.62, 2.33, 33.66], [-3.12, 9.13, 54.54], [-6.11, 9.55, 54.6], [-6.11, 9.55, 51.6], [-3.13, 9.12, 51.63], [-3.12, 9.12, 48.62], [-6.12, 9.54, 48.62], [-6.12, 9.54, 45.59], [-3.12, 9.12, 45.59], [-3.12, 9.12, 42.56], [-6.12, 9.54, 42.56], [-6.12, 9.54, 39.52], [-3.12, 9.12, 39.52], [-3.14, 9.12, 36.5], [-6.11, 9.55, 36.48], [-6.09, 9.55, 33.36], [-3.08, 9.1, 33.65], [-0.73, 5.73, 54.54], [-3.72, 6.15, 54.6], [-3.72, 6.15, 51.6], [-0.73, 5.73, 51.63], [-0.73, 5.72, 48.62], [-3.72, 6.15, 48.62], [-3.72, 6.15, 45.59], [-0.73, 5.72, 45.59], [-0.73, 5.72, 42.56], [-3.72, 6.15, 42.56], [-3.72, 6.15, 39.52], [-0.73, 5.72, 39.52], [-0.72, 5.73, 36.55], [-3.73, 6.15, 36.53], [-3.77, 6.12, 33.44], [-0.7, 5.73, 33.76], [5.26, 4.88, 54.54], [2.26, 5.3, 54.6], [2.26, 5.3, 51.6], [5.25, 4.88, 51.63], [5.25, 4.87, 48.62], [2.26, 5.3, 48.62], [2.26, 5.3, 45.59], [5.25, 4.87, 45.59], [5.25, 4.87, 42.56], [2.26, 5.3, 42.56], [2.26, 5.3, 39.52], [5.25, 4.87, 39.52], [5.25, 4.88, 36.51], [2.27, 5.31, 36.54], [2.35, 5.36, 33.31], [5.23, 4.85, 33.67], [0.47, 11.67, 54.54], [-2.52, 12.1, 54.6], [-2.52, 12.1, 51.6], [0.46, 11.67, 51.63], [0.47, 11.67, 48.62], [-2.53, 12.09, 48.62], [-2.53, 12.09, 45.59], [0.47, 11.67, 45.59], [0.47, 11.67, 42.56], [-2.53, 12.09, 42.56], [-2.53, 12.09, 39.52], [0.47, 11.67, 39.52], [0.47, 11.68, 36.5], [-2.53, 12.09, 36.49], [-2.54, 12.08, 33.42], [0.49, 11.67, 33.67], [2.86, 8.28, 54.54], [-0.13, 8.7, 54.6], [-0.13, 8.7, 51.6], [2.86, 8.27, 51.63], [2.86, 8.27, 48.62], [-0.13, 8.7, 48.62], [-0.13, 8.7, 45.59], [2.86, 8.27, 45.59], [2.86, 8.27, 42.56], [-0.13, 8.7, 42.56], [-0.13, 8.7, 39.52], [2.86, 8.27, 39.52], [2.86, 8.27, 36.54], [-0.14, 8.71, 36.52], [-0.16, 8.66, 33.47], [2.89, 8.28, 33.71]], "relaxed_positions_A": [[-2.69, 10.03, 6.84], [-2.7, 7.01, 6.85], [-0.9, 5.97, 8.4], [-0.9, 8.52, 9.3], [-2.69, 5.97, 10.25], [-2.69, 8.52, 11.15], [-0.9, 7.48, 12.69], [-0.9, 9.55, 12.71], [-2.69, 6.12, 15.75], [-2.69, 8.19, 15.77], [-0.9, 7.15, 17.31], [-0.9, 9.7, 18.21], [-2.69, 7.15, 19.17], [-2.69, 9.7, 20.07], [-0.9, 8.65, 21.61], [-0.9, 5.63, 21.63], [-2.69, 7.3, 24.67], [-2.69, 9.37, 24.69], [-0.9, 8.33, 26.23], [-0.87, 5.78, 27.15], [-2.69, 8.33, 28.08], [-2.69, 5.78, 28.96], [-0.87, 9.86, 30.57], [-0.91, 6.8, 30.55], [4.49, 4.94, 6.84], [-2.7, 12.11, 6.85], [-0.9, 11.07, 8.4], [-0.9, 13.62, 9.3], [-2.69, 11.07, 10.25], [4.49, 3.42, 11.15], [-0.9, 12.57, 12.69], [-0.9, 14.64, 12.71], [-2.69, 11.22, 15.75], [-2.69, 13.29, 15.77], [-0.9, 12.25, 17.31], [6.28, 4.6, 18.21], [-2.69, 12.24, 19.17], [4.49, 4.6, 20.07], [-0.9, 13.75, 21.61], [-0.9, 10.73, 21.63], [-2.69, 12.39, 24.67], [4.49, 4.28, 24.69], [-0.9, 13.42, 26.23], [-0.92, 10.87, 27.17], [4.51, 3.22, 28.07], [-2.78, 10.88, 29.03], [6.36, 4.71, 30.53], [-0.95, 11.94, 30.54], [0.9, 4.94, 6.84], [0.89, 1.92, 6.85], [-4.49, 11.07, 8.4], [2.69, 3.43, 9.3], [0.9, 0.87, 10.25], [0.9, 3.42, 11.15], [2.69, 2.38, 12.69], [2.69, 4.45, 12.71], [0.9, 1.02, 15.75], [0.9, 3.1, 15.77], [2.69, 2.05, 17.31], [2.69, 4.6, 18.21], [0.9, 2.05, 19.17], [0.9, 4.6, 20.07], [2.69, 3.56, 21.61], [-4.49, 10.73, 21.63], [0.9, 2.2, 24.67], [0.9, 4.28, 24.69], [2.69, 3.23, 26.23], [-4.49, 10.88, 27.12], [0.88, 3.23, 28.08], [0.97, 0.73, 29.03], [2.71, 4.28, 30.47], [2.72, 2.09, 30.46], [0.9, 10.03, 6.84], [0.89, 7.01, 6.85], [2.69, 5.97, 8.4], [2.69, 8.52, 9.3], [0.9, 5.97, 10.25], [0.9, 8.52, 11.15], [2.69, 7.48, 12.69], [2.69, 9.55, 12.71], [0.9, 6.12, 15.75], [0.9, 8.19, 15.77], [2.69, 7.15, 17.31], [2.69, 9.7, 18.21], [0.9, 7.15, 19.17], [0.9, 9.7, 20.07], [2.69, 8.65, 21.61], [2.69, 5.63, 21.63], [0.9, 7.3, 24.67], [0.9, 9.37, 24.69], [2.69, 8.33, 26.23], [2.7, 5.77, 27.15], [0.9, 8.33, 28.09], [0.96, 5.74, 29.05], [2.7, 9.83, 30.53], [2.67, 6.94, 30.51], [-6.28, 10.03, 6.84], [0.89, 12.11, 6.85], [2.69, 11.07, 8.4], [-4.49, 8.52, 9.3], [0.9, 11.07, 10.25], [0.9, 13.61, 11.15], [-4.49, 7.48, 12.69], [-4.49, 9.55, 12.71], [0.9, 11.22, 15.75], [0.9, 13.29, 15.77], [-4.49, 7.15, 17.31], [-4.49, 9.7, 18.21], [0.9, 12.24, 19.17], [-6.28, 9.7, 20.07], [-4.49, 8.65, 21.61], [2.69, 10.73, 21.63], [0.9, 12.39, 24.67], [-6.28, 9.37, 24.69], [-4.49, 8.33, 26.23], [2.69, 10.88, 27.13], [0.89, 13.43, 28.07], [0.91, 10.9, 28.97], [-4.52, 9.66, 30.46], [-4.49, 6.92, 30.51], [-2.69, 4.94, 6.84], [4.48, 7.01, 6.85], [6.28, 5.97, 8.4], [-0.9, 3.43, 9.3], [4.49, 5.97, 10.25], [4.49, 8.52, 11.15], [-0.9, 2.38, 12.69], [-0.9, 4.45, 12.71], [4.49, 6.12, 15.75], [4.49, 8.19, 15.77], [-0.9, 2.05, 17.31], [-0.9, 4.6, 18.21], [4.49, 7.15, 19.17], [-2.69, 4.6, 20.07], [-0.9, 3.56, 21.61], [6.28, 5.63, 21.63], [4.49, 7.3, 24.67], [-2.69, 4.28, 24.69], [-0.9, 3.23, 26.23], [6.27, 5.78, 27.2], [4.49, 8.32, 28.09], [4.42, 5.72, 29.06], [-0.9, 4.72, 30.55], [-0.92, 1.69, 30.6], [1.66, 2.35, 54.58], [-1.33, 2.77, 54.64], [-1.33, 2.77, 51.65], [1.66, 2.35, 51.67], [1.66, 2.34, 48.67], [-1.33, 2.77, 48.67], [-1.33, 2.77, 45.63], [1.66, 2.34, 45.63], [1.66, 2.34, 42.6], [-1.33, 2.77, 42.6], [-1.33, 2.77, 39.57], [1.66, 2.34, 39.57], [1.67, 2.35, 36.53], [-1.33, 2.77, 36.56], [-1.31, 2.81, 33.53], [1.62, 2.35, 33.65], [-3.12, 9.14, 54.58], [-6.12, 9.57, 54.64], [-6.12, 9.57, 51.65], [-3.13, 9.14, 51.67], [-3.13, 9.14, 48.67], [-6.12, 9.56, 48.67], [-6.12, 9.56, 45.63], [-3.13, 9.14, 45.63], [-3.13, 9.14, 42.6], [-6.12, 9.56, 42.6], [-6.12, 9.56, 39.57], [-3.13, 9.14, 39.57], [-3.14, 9.13, 36.53], [-6.12, 9.56, 36.51], [-6.1, 9.56, 33.37], [-3.1, 9.12, 33.64], [-0.73, 5.75, 54.58], [-3.72, 6.17, 54.64], [-3.72, 6.17, 51.65], [-0.74, 5.74, 51.67], [-0.73, 5.74, 48.67], [-3.72, 6.16, 48.67], [-3.72, 6.16, 45.63], [-0.73, 5.74, 45.63], [-0.73, 5.74, 42.6], [-3.72, 6.16, 42.6], [-3.72, 6.16, 39.57], [-0.73, 5.74, 39.57], [-0.72, 5.74, 36.57], [-3.73, 6.16, 36.55], [-3.77, 6.14, 33.46], [-0.72, 5.75, 33.72], [5.25, 4.9, 54.58], [2.26, 5.32, 54.64], [2.26, 5.32, 51.65], [5.25, 4.89, 51.67], [5.25, 4.89, 48.67], [2.26, 5.31, 48.67], [2.26, 5.31, 45.63], [5.25, 4.89, 45.63], [5.25, 4.89, 42.6], [2.26, 5.31, 42.6], [2.26, 5.31, 39.57], [5.25, 4.89, 39.57], [5.25, 4.89, 36.53], [2.27, 5.31, 36.55], [2.32, 5.36, 33.34], [5.24, 4.88, 33.65], [0.47, 11.69, 54.58], [-2.53, 12.12, 54.64], [-2.52, 12.12, 51.65], [0.46, 11.69, 51.67], [0.46, 11.68, 48.67], [-2.53, 12.11, 48.67], [-2.53, 12.11, 45.63], [0.46, 11.68, 45.63], [0.46, 11.68, 42.6], [-2.53, 12.11, 42.6], [-2.53, 12.11, 39.57], [0.46, 11.68, 39.57], [0.46, 11.69, 36.53], [-2.53, 12.11, 36.51], [-2.55, 12.1, 33.42], [0.47, 11.68, 33.64], [2.86, 8.29, 54.58], [-0.13, 8.72, 54.64], [-0.13, 8.72, 51.65], [2.86, 8.29, 51.67], [2.86, 8.29, 48.67], [-0.13, 8.71, 48.67], [-0.13, 8.71, 45.63], [2.86, 8.29, 45.63], [2.86, 8.29, 42.6], [-0.13, 8.71, 42.6], [-0.13, 8.71, 39.57], [2.86, 8.29, 39.57], [2.85, 8.28, 36.56], [-0.14, 8.72, 36.55], [-0.16, 8.68, 33.49], [2.88, 8.3, 33.7]], "largest_force_eV_per_A": 0.014}, "notes_on_the_results": {"warnings": ["r²SCAN all but closes LaP's gap, so its edges are less sure.", "The joined cell has next to no gap in r²SCAN, so the offsets depend on how the states there are filled."]}, "run_times": ["structure search with the learned potential PET-MAD and D3 (240 atoms): 318 s on 16 vCPUs (AMD EPYC).", "r²SCAN+rVV10 potentials and edges of a bulk crystal in our DFT code, 2 runs (2 to 8 atoms): 5 to 7 s each on 16 vCPUs (AMD EPYC, Intel Xeon).", "HSE06 band edges of a bulk crystal in our DFT code, 2 runs (2 to 8 atoms): 6 to 13 s each on 16 vCPUs (AMD EPYC, Intel Xeon).", "r²SCAN+rVV10 relaxation of a slab in our DFT code, 3 runs (96 to 240 atoms): 165 to 1,984 s each on 16 vCPUs (Intel Xeon).", "r²SCAN+rVV10 single point of a slab in our DFT code (240 atoms): 673 s on 60 vCPUs (Intel Xeon).", "r²SCAN+rVV10 single point of a slab in our DFT code, 2 runs (96 to 144 atoms): 138 to 321 s each on 16 vCPUs (Intel Xeon)."]}